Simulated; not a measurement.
{"series": "The ideal strength of LiNbO3-type crystals in tension along [0 0 0 1]", "what_changes": "the crystal", "about": "These values are gathered from the members' own records, and the series may have further members that aren't given here. A pair of members is compared in the methods that have both. The methods disagree on it if two put it in opposite orders, each by more than any stated margin, and it's otherwise too close to tell if one is within that margin. Signs are counted likewise. A percentage is null where the mean size is within the margin. Agreement between methods doesn't show that they're right.", "quantities": [{"quantity": "the peak stress, in GPa", "methods_and_checks": ["The ideal strength is the first peak of the true stress against the engineering strain, along a path that keeps the cell's periodicity and the symmetry that the load leaves. It is an upper bound for a crystal with no defects, and real ones usually fail far below it. Each functional followed its own path in VASP 6.6.1 (a patched build), but any value of HSE06's is an estimate from a single point. On the cases calculated so far, the main method missed its check against published measurements, most of them taken from abstracts or at second hand: the limit in tension should be at least the strength of the best whiskers, nanowires and sheets, and was 2.4 times that at the median of 31 axes. But it was over 10% below in 5, mostly fcc metals along [1 1 0], whose measurements are themselves doubtful. Over all, the order was right in 84% of the pairs whose measurements differ by over 30%."], "members": [{"member": "LiNbO3-type LiNbO3", "note": "In r²SCAN the path becomes unstable at about 11.6% strain and 20.2 GPa, which is 78% of its highest stress, by a long elastic wave that runs along about (0.5, 0.9, 0) in x, y and z and moves the atoms along (-0.3, 0.2, 1). Beyond that the crystal would leave this path. It may fail there, or turn into a less symmetric form that carries more, which wasn't followed.", "r2SCAN": 26.0, "PBEsol": 25.8, "RPBE": 17.1, "HSE06": 25.0}, {"member": "LiNbO3-type LiTaO3", "note": "In r²SCAN the path becomes unstable at about 13.4% strain and 27.1 GPa, which is 86% of its highest stress, by a long elastic wave that runs along about (0.5, 0.9, 0) in x, y and z and moves the atoms along (-0.2, 0.1, 1). Beyond that the crystal would leave this path. It may fail there, or turn into a less symmetric form that carries more, which wasn't followed.", "r2SCAN": 31.7, "PBEsol": 30.6, "RPBE": 22.2, "HSE06": 30.3}], "agreement": {"margin": 0.2, "all methods": {"on_each_member's_sign": {"agree": 2, "disagree": 0}, "on_each_pair's_order": {"agree": 1, "disagree": 0}}, "PBEsol against r2SCAN": {"on_each_member's_sign": {"agree": 2, "disagree": 0}, "on_each_pair's_order": {"agree": 1, "disagree": 0}, "mean_difference": -0.65, "mean_absolute_difference_as_percent_of_the_mean_size": 2.3, "mean_absolute_difference_in_changes_between_members_as_percent_of_their_mean_size": 15.8}, "RPBE against r2SCAN": {"on_each_member's_sign": {"agree": 2, "disagree": 0}, "on_each_pair's_order": {"agree": 1, "disagree": 0}, "mean_difference": -9.2, "mean_absolute_difference_as_percent_of_the_mean_size": 31.9, "mean_absolute_difference_in_changes_between_members_as_percent_of_their_mean_size": 10.5}, "HSE06 against r2SCAN": {"on_each_member's_sign": {"agree": 2, "disagree": 0}, "on_each_pair's_order": {"agree": 1, "disagree": 0}, "mean_difference": -1.2, "mean_absolute_difference_as_percent_of_the_mean_size": 4.2, "mean_absolute_difference_in_changes_between_members_as_percent_of_their_mean_size": 7.0}}}, {"quantity": "the strain at the peak, in per cent", "methods_and_checks": ["The ideal strength is the first peak of the true stress against the engineering strain, along a path that keeps the cell's periodicity and the symmetry that the load leaves. It is an upper bound for a crystal with no defects, and real ones usually fail far below it. Each functional followed its own path in VASP 6.6.1 (a patched build), but any value of HSE06's is an estimate from a single point. On the cases calculated so far, the main method missed its check against published measurements, most of them taken from abstracts or at second hand: the limit in tension should be at least the strength of the best whiskers, nanowires and sheets, and was 2.4 times that at the median of 31 axes. But it was over 10% below in 5, mostly fcc metals along [1 1 0], whose measurements are themselves doubtful. Over all, the order was right in 84% of the pairs whose measurements differ by over 30%."], "members": [{"member": "LiNbO3-type LiNbO3", "note": "In r²SCAN the path becomes unstable at about 11.6% strain and 20.2 GPa, which is 78% of its highest stress, by a long elastic wave that runs along about (0.5, 0.9, 0) in x, y and z and moves the atoms along (-0.3, 0.2, 1). Beyond that the crystal would leave this path. It may fail there, or turn into a less symmetric form that carries more, which wasn't followed.", "r2SCAN": 20.0, "PBEsol": 20.0, "RPBE": 17.5}, {"member": "LiNbO3-type LiTaO3", "note": "In r²SCAN the path becomes unstable at about 13.4% strain and 27.1 GPa, which is 86% of its highest stress, by a long elastic wave that runs along about (0.5, 0.9, 0) in x, y and z and moves the atoms along (-0.2, 0.1, 1). Beyond that the crystal would leave this path. It may fail there, or turn into a less symmetric form that carries more, which wasn't followed.", "r2SCAN": 20.0, "PBEsol": 20.0, "RPBE": 17.5}], "agreement": {"margin": 2.0, "all methods": {"on_each_member's_sign": {"agree": 2, "disagree": 0}, "on_each_pair's_order": {"agree": 0, "disagree": 0, "too_close_to_tell": 1}}, "PBEsol against r2SCAN": {"on_each_member's_sign": {"agree": 2, "disagree": 0}, "on_each_pair's_order": {"agree": 0, "disagree": 0, "too_close_to_tell": 1}, "mean_difference": 0.0, "mean_absolute_difference_as_percent_of_the_mean_size": 0.0, "mean_absolute_difference_in_changes_between_members_as_percent_of_their_mean_size": null}, "RPBE against r2SCAN": {"on_each_member's_sign": {"agree": 2, "disagree": 0}, "on_each_pair's_order": {"agree": 0, "disagree": 0, "too_close_to_tell": 1}, "mean_difference": -2.5, "mean_absolute_difference_as_percent_of_the_mean_size": 12.5, "mean_absolute_difference_in_changes_between_members_as_percent_of_their_mean_size": null}}}]}